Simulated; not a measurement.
{"reaction": "MoCp2 + H2O → MoHCp2(OH)", "what": "Oxidative addition in the gas: the metal inserts into the O–H bond of H2O.", "abbreviations": {"Cp": "cyclopentadienyl, C5H5"}, "about": "One reaction of two uncharged molecules in the gas. The first is a precursor for atomic layer or chemical vapour deposition, a fragment of one or the product of its earlier exchanges, and the other a co-reactant, etchant, by-product or radical that it may meet. Such reactions run where doses overlap, and are only analogues of those on a surface. The reaction was listed by rule, so the same pair may react faster in another way, and its molecules may never have been made. Each is taken as a monomer, though some, such as BH3 and many of Al's, dimerise. Formulas show which atoms are joined, and no multiple bonds.", "method": {"program": "PySCF 2.15.1, in Gaussian basis sets with density fitting. Elements beyond Kr have scalar-relativistic core potentials, and lighter ones no relativity.", "search": "The learned potential OrbMol-v2 searched each molecule's shapes, conformers and spins. It sought the path from random guesses with the bonds half made, and by drawing the free molecules together, and followed each saddle down on both sides. Isomers of one complex are taken to interconvert freely.", "structures": "The lowest few forms of each molecule and the lowest path's saddles were relaxed in ωB97X-D3(BJ), in def2-TZVP with def2-SVP on C and H. So were that path's intermediates, and the reactants' complex and the deepest one where the potential binds them by over 34 kJ/mol, in one whole spin. That functional also gave the harmonic vibrations (by finite differences), the dipoles, the Mayer bond orders and the Hirshfeld charges, whose free atoms are spherical, spin-restricted Hartree–Fock ones.", "energies": "Single points on those structures in def2-TZVPD, with no counterpoise correction. ωB97M-V is the main method, and each molecule has the spin that is lowest in it. Open shells are unrestricted, and so is a singlet saddle, pair's complex or molecule with a partly filled d shell, where ωB97X-D3(BJ) finds that lower. Those states were tested for stability only in that functional, from which the others start. The d⁰ molecules of Cr, Ru and Os were tested too, unless a doubt says otherwise, but are taken as open shells only where all four functionals prefer that by 8 kJ/mol or more, since exact exchange favours it. Other singlet molecules are restricted and untested. r²SCAN has no exact exchange, and usually puts barriers too low. Spin–orbit coupling is left out, but for the levels of free O, OH and halogen atoms, which are from separate first-order PBE0 runs in our DFT code.", "thermal_terms": "Ideal gases at 1 bar, of rigid rotors with unscaled harmonic vibrations, each in one conformer. The entropy of modes under about 100 cm⁻¹ is damped by Grimme's formula. All the methods share these terms.", "rates": "Transition-state theory from the free reactants over each saddle, with Eckart's tunnelling. That is in series with their meeting, as hard spheres 5 Å across, and with the products' parting, by detailed balance with such a meeting (or for a single product, with its falling apart at kT/h). They're forward rates, in the limit of high pressure, with any complex in a steady state. An error of 10 kJ/mol changes one eightfold at 300 °C. The shared entropies' error can be tenfold too, and isn't in the spread."}, "known_errors": ["Against measurements on small molecules, ωB97M-V missed three of our five marks. Its reaction enthalpies are off by 7 kJ/mol on average (8%) in 27 cases with no transition metal, which passed, and by 20 (24%) in 14 with one, which missed. Its 16 rates of abstraction are off threefold on average, which passed. Its 12 other rates are off twentyfold, and their changes between like cases by 106%, which missed. The worst are its only two of transition metals: Ti(NMe2)4 with NH3 is ten million times too slow, for no known reason, and Fe(CO)4 with H2, which changes spin, 20,000 times too fast. Its 20 activation energies are off by 7 kJ/mol (42%), which missed. In that order CCSD(T), which lacks that Ti case, is off by 6%, 16%, elevenfold, eightfold and 21%. Four more cases have no calculated rate. Nearly all the rates are of silanes and germanes, and none is of Mo, W, Ru, Rh or Ir, nor of an exchange between centres, a silylation, an addition to an oxo or a transfer of O.", "In 47 random cases with a rate, most of them small, a separate search from other random starts gave one over ten times higher in 1 (2%), by 300,000 times, and over ten times lower in 2.", "DFT refines only the potential's lowest saddle for a stage, unless that fails. "], "molecules": {"MoCp2": {"spin": "triplet", "other_spins_over_it_kJ_mol": {"singlet, as one determinant that mixes spins (⟨S²⟩ is 0.99 in ωB97M-V), so the pure spin's gap can be twice this": {"ωB97M-V": 22.6, "PW6B95-D3(BJ)": 20.4, "PBE0-D3(BJ)": 22.7, "r²SCAN-D4": 25.3}}, "charges_e": ["Mo +0.36"], "dipole_D": 0.05, "symmetry_number": 10}, "H2O": {"spin": "singlet", "reacting_bonds": ["O–H 0.96 Å, order 1.00"], "dipole_D": 2.05, "symmetry_number": 2}, "MoHCp2(OH)": {"spin": "singlet", "reacting_bonds": ["Mo–O 2.04 Å, order 0.85", "Mo–H 1.66 Å, order 0.84"], "charges_e": ["Mo +0.49"], "dipole_D": 2.47, "symmetry_number": 1}}, "the_parted_bond_in_the_product": "O–H 2.42 Å, order 0.00", "reaction_enthalpy_at_298_K_kJ_mol": {"ωB97M-V": -63.8, "PW6B95-D3(BJ)": -76.1, "PBE0-D3(BJ)": -67.3, "r²SCAN-D4": -93.9, "range": "30.1 kJ/mol, 40% of their mean size", "signs": "agree"}, "of_which_zero_point_kJ_mol": 12.3, "reaction_entropy_at_298_K_J_mol_K": -172.3, "ωB97M-V_reaction_free_energy_at_1_bar_kJ_mol": {"100 °C": -0.1, "200 °C": 16.3, "300 °C": 32.5, "400 °C": 48.3}, "paths": [{"whole_spin": "singlet", "tries": 208, "path": "The lowest found. A lower one may exist.", "stages": [{"saddle_between": "the reactants' complex and the product, by descents on the potential, whose saddle is like this one", "imaginary_mode_cm-1": "1333i", "enthalpy_over_the_free_reactants_at_298_K_kJ_mol": {"ωB97M-V": 59.0, "PW6B95-D3(BJ)": 44.1, "PBE0-D3(BJ)": 50.2, "r²SCAN-D4": 28.3, "range": "30.7 kJ/mol, 68% of their mean size", "signs": "agree"}, "of_which_zero_point_kJ_mol": 3.9, "entropy_at_298_K_J_mol_K": -163.2, "parting": ["O–H 1.33 Å, order 0.36"], "forming": ["Mo–O 2.21 Å, order 0.46", "Mo–H 1.75 Å, order 0.51"], "charge_on_the_first_reactants_atoms_e": 0.16, "structure_Å": "Mo 0.00 0.00 0.00; C -0.52 1.51 -1.55; H -1.31 1.37 -2.29; C -0.65 2.18 -0.30; H -1.56 2.63 0.09; C 0.64 2.21 0.30; H 0.87 2.61 1.29; C 1.59 1.58 -0.54; H 2.66 1.51 -0.37; C 0.87 1.15 -1.70; H 1.31 0.67 -2.57; C -1.02 -1.59 -1.19; H -1.73 -1.37 -1.99; C -1.34 -1.85 0.17; H -2.33 -1.86 0.61; C -0.11 -2.15 0.84; H -0.02 -2.30 1.92; C 0.97 -2.09 -0.07; H 2.01 -2.32 0.15; C 0.40 -1.73 -1.34; H 0.96 -1.64 -2.27; O -0.32 0.20 2.18; H -1.22 0.32 1.21; H -0.16 1.09 2.48"}]}, {"whole_spin": "triplet", "tries": 160, "path": "The lowest found. A lower one may exist.", "stages": [{"imaginary_mode_cm-1": "921i", "enthalpy_over_the_free_reactants_at_298_K_kJ_mol": {"ωB97M-V": 153.4, "PW6B95-D3(BJ)": 139.0, "PBE0-D3(BJ)": 142.3, "r²SCAN-D4": 111.7, "range": "41.7 kJ/mol, 31% of their mean size", "signs": "agree"}, "of_which_zero_point_kJ_mol": -0.9, "entropy_at_298_K_J_mol_K": -134.2, "parting": ["O–H 1.62 Å, order 0.20"], "forming": ["Mo–O 2.48 Å, order 0.46", "Mo–H 1.69 Å, order 0.68"], "charge_on_the_first_reactants_atoms_e": 0.34, "spin_on_them": 1.66, "structure_Å": "Mo 0.00 0.00 0.00; C -0.60 2.07 -0.86; H -1.33 2.17 -1.67; C -0.88 2.02 0.53; H -1.86 2.10 0.99; C 0.37 1.88 1.22; H 0.50 1.84 2.31; C 1.41 1.87 0.25; H 2.47 1.75 0.46; C 0.81 1.98 -1.03; H 1.34 1.99 -1.98; C -1.55 -1.66 -0.49; H -2.23 -1.57 -1.33; C -1.76 -1.16 0.83; H -2.65 -0.64 1.18; C -0.61 -1.48 1.61; H -0.47 -1.26 2.67; C 0.30 -2.20 0.78; H 1.29 -2.55 1.05; C -0.28 -2.30 -0.51; H 0.20 -2.75 -1.38; O 2.11 -0.85 -0.98; H 0.65 -0.38 -1.52; H 2.61 -0.12 -1.38"}]}], "rates": {"whole_spin": "singlet", "°C": [100, 200, 300, 400], "log10_rate_constant_cm3_per_molecule_and_s": {"ωB97M-V": [-22.5, -20.7, -19.5, -18.5], "PW6B95-D3(BJ)": [-20.4, -19.1, -18.1, -17.4], "PBE0-D3(BJ)": [-21.3, -19.8, -18.7, -17.9], "r²SCAN-D4": [-18.3, -17.4, -16.7, -16.2], "range": [4.2, 3.3, 2.8, 2.3]}, "ωB97M-V_log10_chance_per_collision": [-13.2, -11.5, -10.3, -9.4], "ωB97M-V_limited_at_300_°C_by": "a saddle", "ωB97M-V_tunnelling_factor_at_the_highest_saddle": [3.8, 2.2, 1.7, 1.4]}, "doubts": ["A single product has to lose its energy in collisions, so at a reactor's low pressure the rate can be far lower, or the product may fall apart in another way.", "Some of these results are doubtful; see the notes after them."], "notes_on_the_results": {"doubts": ["The rate is the singlet path's, which the reactants in their lowest spins can reach only by a change of spin. That crossing wasn't calculated, and can make it far slower.", "The triplet path, which the reactants enter with no crossing, gives a log10 rate constant of -26.8 at 300 °C in ωB97M-V, which is what would remain if they never crossed on the way in."]}, "run_times": ["search over shapes, conformers and spins, with the learned potential OrbMol-v2, 3 runs (3 to 24 atoms): 13 to 271 s each on 4 vCPUs (AMD EPYC, Intel Xeon).", "ωB97X-D3(BJ) relaxations and vibrations, and single points in four functionals, in PySCF, 2 runs (21 to 24 atoms): 5,452 to 6,121 s each on 8 vCPUs (AMD EPYC).", "ωB97X-D3(BJ) relaxations and vibrations, and single points in four functionals, in PySCF (3 atoms): 18 s on 4 vCPUs (AMD EPYC).", "search for a reaction's path, with the learned potential OrbMol-v2, 4 runs (24 atoms): 760 to 1,220 s each on 16 vCPUs (AMD EPYC, Intel Xeon).", "ωB97X-D3(BJ) saddle search and vibrations, and single points in four functionals, in PySCF, 2 runs (24 atoms): 2,722 to 8,806 s each on 8 vCPUs (AMD EPYC)."]}